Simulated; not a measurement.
{"formula": "LiAgAt2", "space_group": "P3m1", "property": "band gap", "method": {"name": "HSE06, without phonons or spin–orbit coupling, but for the values that name the coupling", "program": "dft", "known_error": "We have no test against measurement on compounds of Po or At, and in our tests on 56 of Tl, Pb or Bi, HSE06 without spin–orbit coupling missed the measured gap by 0.5 eV on average, and was usually too wide."}, "notes": ["The change that spin–orbit coupling makes to the gap is from HSE06 made self-consistent with it.", "In our tests on 16 gaps under 4 eV, HSE06 with the coupling was 0.2 eV narrower than measured on average, and it can be 1 eV narrower in an ionic crystal.", "The remaining notes are on the crystal's structure and ground state.", "Nearly all the compounds of At from which the hull is built are copies of like elements' compounds, so a missing competing phase is likelier than usual.", "Spin–orbit coupling, left out unless a result names it, is strong in At. In our r²SCAN tests it raised four astatides' formation energies by 0.2 eV per At atom, lowered KAtF₄'s by as much, and narrowed the astatides' gaps by up to 0.9 eV."], "structure": {"cell": {"a": 4.705, "c": 7.609}, "sites": [["Li", "1a", 0, 0, 0], ["Ag", "1b", "1/3", "2/3", 0.4891], ["At", "1a", 0, 0, 0.6249], ["At", "1b", "1/3", "2/3", 0.1079]], "relaxed_in": "r²SCAN+rVV10", "starting_structure": "a guess, made by putting other elements into another crystal's structure, with its cell estimated from like compounds, by learned potentials and a fit to DFT's volumes"}, "values": {"band_gap_eV": 2.28, "gap_type": "direct", "valence_top_at": "Γ", "conduction_bottom_at": "Γ", "least_direct_gap_eV": 2.28, "band_gap_with_spin_orbit_eV": 1.44, "least_direct_gap_with_spin_orbit_eV": 1.44}, "ground_state": {"method": "r²SCAN+rVV10", "program": "dft", "energy_above_hull_meV_per_atom": 40, "band_gap_eV": 1.71, "band_gap_with_spin_orbit_eV": 1.01, "magnetic_order": "none"}, "run_times": {"this_property": ["HSE06 single point with band energies (4 atoms, 75 k-points, bands at 1 k-point): 10 s on 16 vCPUs (AMD EPYC).", "HSE06 single point (4 atoms, 36 k-points): 7 s on 16 vCPUs (AMD EPYC).", "HSE06+SOC single point (4 atoms, 36 k-points): 35 s on 16 vCPUs (AMD EPYC).", "Together these used 14 vCPU-minutes."]}}